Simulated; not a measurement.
{"formula": "Y2Ru3PtSi4", "space_group": "P-4m2", "property": "plasma frequency and Fermi velocity", "method": {"name": "r²SCAN", "program": "The DFT code and BoltzTraP2 26.3.1", "known_error": "In our tests on 28 metals, its plasma frequencies missed the measured ones by 13% in the median and were mostly too high, most of all in the magnets Fe and FeSn, at 1.7 and 2.6 times the measured."}, "notes": ["BoltzTraP2 interpolated the bands from 312 irreducible k-points. The sums over the Fermi surface are at 300 K, without spin–orbit coupling. The plasma frequency is Drude's, unscreened. All electrons are taken to have one mean free path λ, which isn't calculated. Correlations that make electrons heavier are left out."], "values": {"plasma_frequency_eV": 3.97, "rms_fermi_velocity_1e5_m_per_s": 5.34, "resistivity_times_mean_free_path_1e-16_ohm_m2": 17.4, "lowest_plasma_frequency_eV": 3.66, "highest_plasma_frequency_eV": 4.53, "resistivity_times_mean_free_path_along_best_axis_1e-16_ohm_m2": 14.7, "resistivity_times_mean_free_path_along_worst_axis_1e-16_ohm_m2": 19.2}, "structure": {"cell": {"a": 4.114, "c": 9.775}, "sites": [["Y", "2g", 0, 0.5, 0.2427], ["Ru", "1a", 0, 0, 0], ["Ru", "1b", 0.5, 0.5, 0], ["Ru", "1c", 0.5, 0.5, 0.5], ["Pt", "1d", 0, 0, 0.5], ["Si", "2g", 0, 0.5, 0.6294], ["Si", "2g", 0, 0.5, 0.8827]], "relaxed_in": "r²SCAN", "starting_structure": "a guess, made by putting other elements into another crystal's structure, and relaxing or resizing it with learned potentials"}, "ground_state": {"method": "r²SCAN", "program": "dft", "energy_above_hull_meV_per_atom": 0, "magnetic_order": "none"}, "notes_on_the_results": {"notes": ["The plasma frequency is 3.66 eV in the ab plane and 4.53 along c, with a root mean square of 3.97. On their own k-mesh, these sums have 0.35 states per eV and atom at the Fermi level.", "The resistivity times λ is 19.2 × 10⁻¹⁶ Ω m² in the ab plane and 14.7 along c, with a harmonic mean of 17.4."]}, "run_times": {"this_property": ["r²SCAN single point with band energies (10 atoms, 256 k-points, bands at 56 k-points): 22 s on 4 vCPUs (AMD EPYC).", "r²SCAN single point with band energies, 4 runs (10 atoms, 256 k-points): from 9 s (bands at 126 k-points) to 22 s (bands at 320 k-points) on 16 vCPUs (AMD EPYC), summing to 63 s.", "BoltzTraP2, band interpolation and Boltzmann transport, 3 runs (10 atoms): from 4 s (6 bands, 126 irreducible k-points) to 5 s (7 bands, 312 irreducible k-points) on 4 vCPUs (AMD EPYC), summing to 14 s.", "Together these used 19 vCPU-minutes."]}}